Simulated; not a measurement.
{"formula": "Ba3MnThS6", "space_group": "R-3c", "property": "Bader charges", "method": {"name": "r²SCAN+rVV10, with Bader's analysis of the density", "program": "our DFT code", "known_error": "In our tests on over 100 crystals, our DFT code's and VASP's mean charges of an element differed by 0.01 e in the median, and by about 0.3 e at most, in perchlorates, where our DFT code's match a calculation with all the electrons."}, "notes": ["A Bader charge is not an oxidation state: in a salt it's usually smaller, and in an alloy it also counts how the atoms share the space.", "Our own script averages the atoms' charges, and gives any maximum of the density on a bond between two like atoms of a non-metal or metalloid to those atoms.", "The values leave out spin–orbit coupling.", "The remaining notes are on the crystal's structure and ground state.", "Without a U, the gap in r²SCAN+rVV10 of a compound with moments on an open d shell can be several times too narrow.", "r²SCAN+rVV10 can choose the wrong magnetic order, or give one to a crystal that really has none."], "caution": "The crystal's structure or ground state is in some doubt; see the notes after the results.", "structure": {"cell": {"a": 12.086, "c": 13.842}, "sites": [["Ba", "18e", 0.3796, 0, 0.25], ["Mn", "6b", 0, 0, 0], ["Th", "6a", 0, 0, 0.25], ["S", "36f", 0.0258, 0.1826, 0.3847]], "relaxed_in": "r²SCAN+rVV10", "starting_structure": "a guess, made by putting other elements into another crystal's structure, and relaxing or resizing it with learned potentials"}, "values": {"mean_charges_e": {"Ba": 1.48, "Mn": 1.24, "Th": 2.3, "S": -1.33}, "mean_basin_volumes_Å3": {"Ba": 26.2, "Mn": 11.5, "Th": 22.0, "S": 29.9}}, "ground_state": {"method": "r²SCAN+rVV10", "program": "our DFT code", "energy_above_hull_meV_per_atom": 1, "magnetic_order": "antiferromagnetic"}, "notes_on_the_results": {"notes": ["The remaining notes are on the crystal's structure and ground state.", "In rougher runs, whose k-points may differ, another magnetic order lies only 1.3 meV per Mn above the one that is given, and has a gap in r²SCAN+rVV10 that is about 0.3 eV narrower."]}, "run_times": {"this_property": ["Our DFT code, r²SCAN+rVV10 single point with Bader charges (44 atoms, 40 k-points, spin-polarised): 98 s on 16 vCPUs (Intel Xeon)."]}}